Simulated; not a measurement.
{"formula": "MgTaF6", "space_group": "C2/m", "property": "effective masses", "method": {"name": "r²SCAN without spin–orbit coupling or phonons, as the bare bands' conductivity masses, averaged over each edge's carriers at 300 K", "program": "The DFT code and BoltzTraP2 26.3.1", "known_error": "We have no test on magnets or on bands as narrow as its electrons' and holes', whose masses depend strongly on the functional, and whose real carriers often hop as small polarons."}, "notes": ["A carrier's mass is the harmonic mean over directions.", "The distance to the next band is the least at one k-point, among the states within 0.1 eV of the edge.", "A density-of-states mass is that of one band with both spins which would hold as many carriers.", "Spin–orbit coupling on its heavy atoms can change the masses markedly.", "The moments are held in their order, which a real crystal may have lost at 300 K. Another order, even of nearly the same energy, can halve or double a heavy mass.", "Values are capped at 50 mₑ. A heavier mass is only rough, and the interpolation's noise can make it far too light.", "Coordinates of k are in the reciprocal axes of the conventional cell.", "The remaining notes are on the crystal's structure and ground state.", "The magnetic orders were compared without spin–orbit coupling, which is strong on Ta, and can change which is lowest.", "r²SCAN can choose the wrong magnetic order, or give one to a crystal that really has none."], "caution": "Some of these results are doubtful; see the notes after them.", "structure": {"cell": {"a": 8.987, "b": 5.749, "c": 5.218, "beta": 120.56}, "sites": [["Mg", "2a", 0, 0, 0], ["Ta", "2d", 0, 0.5, 0.5], ["F", "4i", 0.2453, 0, 0.3213], ["F", "8j", 0.0485, 0.2436, 0.7852]], "relaxed_in": "r²SCAN", "starting_structure": "a guess, made by putting other elements into a structure that a learned potential had relaxed, and scaling its cell"}, "values": {"electron_mass_mₑ": 18, "electron_masses_by_direction_mₑ": {"along b": 11, "at 8° from the normal to the bc plane": 22, "at 8° from c": 32}, "electron_density_of_states_mass_mₑ": 8.3, "effective_density_of_conduction_states_at_300_K_per_cm3": 6e+20, "conduction_bottom_at": "Γ", "distance_to_the_next_conduction_band_of_its_spin_eV": 0.0, "distance_to_the_conduction_bottom_of_the_other_spin_eV": 0.37, "hole_mass_mₑ": 18, "hole_masses_by_direction_mₑ": {"along b": 12, "at 11° from c": 14, "at 11° from the normal to the bc plane": "over 50"}, "hole_density_of_states_mass_mₑ": 13, "effective_density_of_valence_states_at_300_K_per_cm3": 1.2e+21, "valence_top_at": "near k = (0, 0.42, 0.5)", "distance_to_the_next_valence_band_of_its_spin_eV": "over 3", "distance_to_the_valence_top_of_the_other_spin_eV": "over 3"}, "ground_state": {"method": "r²SCAN", "program": "dft", "energy_above_hull_meV_per_atom": 74, "magnetic_order": "ferromagnetic", "kind_of_order_is_decided_in_this_method": false}, "notes_on_the_results": {"notes": ["Holes, whose edge lies at a point near k = (0, 0.42, 0.5): 12.4 mₑ along b, 13.7 at 11° from c and 78 at 11° from the normal to the bc plane, with a harmonic mean of 18.0. Their density-of-states mass, that of one band with both spins which would hold as many carriers as all their valleys do, is 13.1 mₑ. At the edge's own wavevector, the next band of its spin lies 6.38 eV lower. Among the states within 0.1 eV of the edge, that vertical distance falls to about 6.05 eV. The other spin's edge lies about 6.06 eV lower.", "The gap of these bands, 0.97 eV, is well under HSE06's, 2.28, so their edges may be other states than the real ones, or have other shapes.", "The remaining notes are on the crystal's structure and ground state.", "The crystal's relaxation began in space group Fm-3m with 8 atoms in the primitive cell, and didn't keep that symmetry.", "The magnetic order is undecided, since the lowest states are too close to rank with confidence.", "The gap depends on the order: in r²SCAN and on the same k-points, another state, with opposed spins and no net moment, has a gap that is 0.06 eV wider.", "Without a U, the gap in r²SCAN of a compound with moments on an open d shell can be several times too narrow."]}, "run_times": {"this_property": ["r²SCAN single point with band energies, 5 runs (8 atoms, 7×7×7 k-mesh, spin-polarised): from 8 s (bands at 1 k-point) to 20 s (bands at 320 k-points) on 16 vCPUs (AMD EPYC), summing to 70 s.", "BoltzTraP2, band interpolation and Boltzmann transport (8 atoms, 5 bands, 230 irreducible k-points): 5 s on 4 vCPUs (Intel Xeon).", "Together these used 19 vCPU-minutes."]}}